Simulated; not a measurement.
{"formula": "Ba3CaGe2O6", "space_group": "P-3m1", "property": "Bader charges", "method": {"name": "r²SCAN, with Bader's analysis of the density", "program": "our DFT code", "known_error": "In our tests on over 100 crystals, our DFT code's and VASP's mean charges of an element differed by 0.01 e in the median, and by about 0.3 e at most, in perchlorates, where our DFT code's match a calculation with all the electrons."}, "notes": ["A Bader charge is not an oxidation state: in a salt it's usually smaller, and in an alloy it also counts how the atoms share the space.", "Our own script averages the atoms' charges, and gives any maximum of the density on a bond between two like atoms of a non-metal or metalloid to those atoms.", "The remaining notes are on the crystal's structure and ground state.", "The gap in r²SCAN is typically 20 to 30% too narrow, by our tests."], "structure": {"cell": {"a": 5.935, "c": 6.988}, "sites": [["Ba", "1a", 0, 0, 0], ["Ba", "2d", "1/3", "2/3", 0.357], ["Ca", "1b", 0, 0, 0.5], ["Ge", "2d", "1/3", "2/3", 0.8306], ["O", "6i", 0.1782, 0.8218, 0.6976]], "relaxed_in": "r²SCAN", "starting_structure": "a guess, made by putting other elements into another crystal's structure, and relaxing or resizing it with learned potentials"}, "values": {"mean_charges_e": {"Ba": 1.54, "Ca": 1.56, "Ge": 1.15, "O": -1.41}, "mean_basin_volumes_Å3": {"Ba": 24.6, "Ca": 10.8, "Ge": 20.2, "O": 14.7}}, "ground_state": {"method": "r²SCAN", "program": "our DFT code", "energy_above_hull_meV_per_atom": 0, "magnetic_order": "none"}, "run_times": {"this_property": ["Our DFT code, r²SCAN single point with Bader charges (12 atoms, 243 k-points): 16 s on 4 vCPUs (AMD EPYC)."]}}